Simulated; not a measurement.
{"formula": "Ac4SbBr5", "space_group": "C2/m", "property": "Bader charges", "method": {"name": "r²SCAN+rVV10, with Bader's analysis of the density", "program": "our DFT code", "known_error": "In our tests on over 100 crystals, our DFT code's and VASP's mean charges of an element differed by 0.01 e in the median, and by about 0.3 e at most, in perchlorates, where our DFT code's match a calculation with all the electrons."}, "notes": ["Sites are numbered by element in the order of the structure's list, and are given only where an element's atoms differ by 0.05 e or more.", "A Bader charge is not an oxidation state: in a salt it's usually smaller, and in an alloy it also counts how the atoms share the space.", "Our own script averages the atoms' charges, and gives any maximum of the density on a bond between two like atoms of a non-metal or metalloid to those atoms.", "Electrons between the atoms, as in an electride, count as an atom's unless the density has a maximum there.", "The values leave out spin–orbit coupling.", "The remaining notes are on the crystal's structure and ground state.", "Without a U, r²SCAN+rVV10 can turn an insulating oxide or halide with moments into a metal.", "r²SCAN+rVV10 can give a metal moments that are too large, or that the real one lacks, and can choose the wrong order."], "caution": "The crystal's structure or ground state is in some doubt; see the notes after the results.", "values": {"mean_charges_e": {"Ac": 1.55, "Sb": -2.04, "Br": -0.83}, "charges_of_unlike_sites_e": {"Ac1": 1.4, "Ac2": 1.7, "Br1": -0.85, "Br2": -0.85, "Br3": -0.8}, "mean_basin_volumes_Å3": {"Ac": 30.4, "Sb": 44.4, "Br": 40.5}}, "structure": {"cell": {"a": 19.135, "b": 4.315, "c": 9.415, "beta": 104.97}, "sites": [["Ac", "4i", 0.1767, 0, 0.0701], ["Ac", "4i", 0.4823, 0, 0.745], ["Sb", "2a", 0, 0, 0], ["Br", "2c", 0, 0, 0.5], ["Br", "4i", 0.3494, 0, 0.2074], ["Br", "4i", 0.3132, 0, 0.6705]], "relaxed_in": "r²SCAN+rVV10", "starting_structure": "a guess, made by putting other elements into a known structure and scaling its cell"}, "ground_state": {"method": "r²SCAN+rVV10", "program": "our DFT code", "energy_above_hull_meV_per_atom": 127, "magnetic_order": "antiferromagnetic", "kind_of_order_is_decided_in_this_method": false}, "notes_on_the_results": {"notes": ["The remaining notes are on the crystal's structure and ground state.", "The magnetic order is undecided, since the lowest states are too close to rank with confidence."]}, "run_times": {"this_property": ["Our DFT code, r²SCAN+rVV10 single point with Bader charges (20 atoms, 144 k-points, spin-polarised): 4.0 min on 16 vCPUs (Intel Xeon)."]}}